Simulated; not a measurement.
{"formula": "MgZr5Rh6", "space_group": "Immm", "property": "plasma frequency and Fermi velocity", "method": {"name": "r²SCAN", "program": "The DFT code and BoltzTraP2 26.3.1", "known_error": "In our tests on 28 metals, its plasma frequencies missed the measured ones by 13% in the median and were mostly too high, most of all in the magnets Fe and FeSn, at 1.7 and 2.6 times the measured."}, "notes": ["BoltzTraP2 interpolated the bands from 9786 irreducible k-points. The sums over the Fermi surface are at 300 K, without spin–orbit coupling. The plasma frequency is Drude's, unscreened. All electrons are taken to have one mean free path λ, which isn't calculated. Correlations that make electrons heavier are left out."], "values": {"plasma_frequency_eV": 3.93, "rms_fermi_velocity_1e5_m_per_s": 3.84, "resistivity_times_mean_free_path_1e-16_ohm_m2": 13.1, "lowest_plasma_frequency_eV": 3.13, "highest_plasma_frequency_eV": 4.61, "resistivity_times_mean_free_path_along_best_axis_1e-16_ohm_m2": 10.1, "resistivity_times_mean_free_path_along_worst_axis_1e-16_ohm_m2": 18.0}, "structure": {"cell": {"a": 4.669, "b": 6.326, "c": 14.051}, "sites": [["Mg", "2a", 0, 0, 0], ["Zr", "2d", 0.5, 0, 0.5], ["Zr", "4i", 0, 0, 0.3336], ["Zr", "4j", 0.5, 0, 0.1597], ["Rh", "4h", 0, 0.2422, 0.5], ["Rh", "8l", 0, 0.2537, 0.171]], "relaxed_in": "r²SCAN", "starting_structure": "a guess, made by putting other elements into a known structure and scaling its cell"}, "ground_state": {"method": "r²SCAN", "program": "dft", "energy_above_hull_meV_per_atom": 54, "magnetic_order": "none"}, "notes_on_the_results": {"notes": ["The plasma frequency is 4.61 eV along a, 3.91 along c and 3.13 along b, with a root mean square of 3.93. On their own k-mesh, these sums have 0.69 states per eV and atom at the Fermi level.", "The resistivity times λ is 10.1 × 10⁻¹⁶ Ω m² along a, 13.5 along c and 18.0 along b, with a harmonic mean of 13.1."]}, "run_times": {"this_property": ["r²SCAN single point with band energies, 25 runs (12 atoms, 240 k-points): from 13 s (bands at 77 k-points) to 82 s (bands at 826 k-points) on 16 vCPUs (Intel Xeon), summing to 18 min.", "BoltzTraP2, band interpolation and Boltzmann transport, 4 runs (12 atoms, 10 bands): from 3 s (77 irreducible k-points) to 7 s (1,178 irreducible k-points) on 4 vCPUs (AMD EPYC), summing to 19 s.", "BoltzTraP2, band interpolation and Boltzmann transport, 2 runs (12 atoms, 10 bands): 35 s (3,306 irreducible k-points) and 6.5 min (9,786 irreducible k-points) on 32 vCPUs (AMD EPYC).", "Together these used 8.5 vCPU-hours."]}}